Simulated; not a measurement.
{"series": "Adsorption of NHx on amorphous SiO₂ with 2.1 OSiMe₃ and 2.1 OH per nm²", "what_changes": "the number of H", "about": "These values are gathered from the members' own records, and the series may have further members that aren't given here. A pair of members is compared in the methods that have both. The methods disagree on it if two put it in opposite orders, each by more than any stated margin, and it's otherwise too close to tell if one is within that margin. Signs are counted likewise. A percentage is null where the mean size is within the margin. Agreement between methods doesn't show that they're right.", "quantities": [{"quantity": "adsorption energy, in eV", "methods_and_checks": ["Plane-wave PAW DFT, with one adsorbate in a periodic slab's cell. A learned potential proposed the poses, r²SCAN+rVV10 relaxed the best, and the other functionals took its lowest structure, which they relaxed again on metals and left as it was elsewhere, so another form may be lower in them. Each value is for the lowest structure found in which the adsorbate stays whole, counted from the clean slab and the free adsorbate, and is negative for binding. A member that reacted in every start, or in effect in its lowest structure, is missing. Reactions weren't searched for and no barrier was calculated, so a member with no remark on a lower product may be only metastable too. Members can also differ in their cell, as each one's coverage shows, and unlike surfaces in their slab's thickness and in how fully they're ended."], "members": [{"member": "N", "note": "0.7 per nm²; N bonded to the surface's Si at 1.77 Å, hydrogen-bonded, with 1 Si–O bond of the slab opened, reaching below the outermost atoms; counted from a metastable form of the clean slab; the search also met a lower product of a reaction, at -3.25 eV in r²SCAN+rVV10; its class is unchecked against measurements; its own record has a doubt", "r²SCAN+rVV10": -1.16, "rev-vdW-DF2": -1.55, "RPBE-D3": -1.42, "HSE06-D3": -1.26, "ωB97M-V": -1.06}, {"member": "NH2", "note": "0.7 per nm²; hydrogen-bonded, reaching below the outermost atoms; counted from a metastable form of the clean slab; the search also met a lower product of a reaction, at -1.01 eV in r²SCAN+rVV10; its class is unchecked against measurements; its own record has a doubt", "r²SCAN+rVV10": -0.62, "rev-vdW-DF2": -0.58, "RPBE-D3": -0.48, "HSE06-D3": -0.59, "ωB97M-V": -0.55}, {"member": "NH3", "note": "0.7 per nm²; hydrogen-bonded, reaching below the outermost atoms; counted from a metastable form of the clean slab; its class is unchecked against measurements; its own record has a doubt", "r²SCAN+rVV10": -0.69, "rev-vdW-DF2": -0.6, "RPBE-D3": -0.6, "HSE06-D3": -0.64, "ωB97M-V": -0.66}], "agreement": {"margin": 0.05, "all methods": {"on_each_member's_sign": {"agree": 3, "disagree": 0}, "on_each_pair's_order": {"agree": 2, "disagree": 0, "too_close_to_tell": 1}}, "rev-vdW-DF2 against r²SCAN+rVV10": {"on_each_member's_sign": {"agree": 3, "disagree": 0}, "on_each_pair's_order": {"agree": 2, "disagree": 0, "too_close_to_tell": 1}, "mean_difference": -0.0867, "mean_absolute_difference_as_percent_of_the_mean_size": 21.1, "mean_absolute_difference_in_changes_between_members_as_percent_of_their_mean_size": 88.9}, "RPBE-D3 against r²SCAN+rVV10": {"on_each_member's_sign": {"agree": 3, "disagree": 0}, "on_each_pair's_order": {"agree": 3, "disagree": 0}, "mean_difference": -0.01, "mean_absolute_difference_as_percent_of_the_mean_size": 19.8, "mean_absolute_difference_in_changes_between_members_as_percent_of_their_mean_size": 74.1}, "HSE06-D3 against r²SCAN+rVV10": {"on_each_member's_sign": {"agree": 3, "disagree": 0}, "on_each_pair's_order": {"agree": 2, "disagree": 0, "too_close_to_tell": 1}, "mean_difference": -0.00667, "mean_absolute_difference_as_percent_of_the_mean_size": 7.3, "mean_absolute_difference_in_changes_between_members_as_percent_of_their_mean_size": 27.8}, "ωB97M-V against r²SCAN+rVV10": {"on_each_member's_sign": {"agree": 3, "disagree": 0}, "on_each_pair's_order": {"agree": 3, "disagree": 0}, "mean_difference": 0.0667, "mean_absolute_difference_as_percent_of_the_mean_size": 8.1, "mean_absolute_difference_in_changes_between_members_as_percent_of_their_mean_size": 13.0}}}]}